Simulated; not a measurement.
{"property": "segregation of a dopant, solute or vacancy to a planar fault", "host": "BN", "host_structure": "zinc-blende", "fault": "coherent twin boundary on (1 1 1)", "guest": "a vacancy of N, at a charge of +1", "series": ["Guests on sites of N at the coherent twin boundary on (1 1 1) in zinc-blende BN"], "definition": "A segregation energy is that of the cell with the guest at a site, less that with it at the reference, 7.6 Å from the fault's middle. A negative one means that the fault binds the guest. The twin is a rotated one, which keeps the crystal's polarity. The cell has a uniform background of opposite charge, and no free carriers. The record is for this charge alone, which needn't be the stable one. The fault is polar: in r²SCAN an electron's potential energy steps by +0.04 eV across it, as the height rises towards the cation face. So a positive guest lies 0.040 eV higher anywhere below the fault, until free carriers screen the step. Its energies are shifted to count from the crystal on the other side, with the repeated cell's own field taken out. Every method takes r²SCAN's step, so they agree more than they otherwise would.", "method": "r²SCAN, with plane waves and PAW, in a fixed periodic cell of 384 sites, in which the faults lie 17 Å apart and the guest 8.8 Å from its images. The learned potential PET-MAD, which knows no charge, relaxed 18 starts, with the guest or its neighbours pushed off each site. r²SCAN relaxed every atom, from each ideal site, shaken and without symmetry. The plane waves faded out smoothly about a cutoff of 510 eV, with Gaussian smearing of 0.01 eV, and energies are taken to zero width. The k-mesh was 3×3×1, shifted off Γ. The DFT code's search for lower electronic states ran on each final structure, and included magnetic ones. HSE06 and PBEsol repeated the main sites as single points on r²SCAN's structures, at 480 and 480 eV. The structures were scaled by 0.999 for PBEsol, which brings the pure host to that functional's own volume. There is no spin–orbit coupling, and no vibration or temperature. Neighbours are listed out to 1.91 Å, or to 1.22 times the nearest one's distance if that is more.", "known_errors": "No segregation energy has been checked against a measurement. Wider or longer cells moved ten guests' energies by 0.003 eV (3%) on average, and at most by 0.019. A search with about three times the starts, and harder shakes, changed one of 32 cases drawn at random by over 0.01 eV: an interstitial H, by 0.08. None of those guests had a lone pair.", "segregation_energy_on_the_site_nearest_the_fault's_middle_eV": {"r2SCAN": 0.177, "HSE06": 0.175, "PBEsol": 0.198}, "agreement": "The methods agree on the sign. They span 0.023, or 13% of their mean size.", "lowest_site_near_the_fault": {"height_ang": -3.4, "segregation_energy_eV": {"r2SCAN": 0.044, "HSE06": 0.045, "PBEsol": 0.045}}, "sites": [{"height_ang": 0.79, "segregation_energy_eV": {"r2SCAN": 0.177, "HSE06": 0.175, "PBEsol": 0.198}, "r2SCAN": {"without_the_guest": {"stacking": "hexagonal", "neighbours_ang": "3 B at 1.564, 1 B at 1.576", "bader_charge_e": -2.26}, "neighbours_ang": "3 B at 1.656, 1 B at 1.671", "gap_on_a_mesh_that_misses_the_band_edges_eV": 3.49}}, {"height_ang": -1.31, "segregation_energy_eV": {"r2SCAN": 0.085, "HSE06": 0.09, "PBEsol": 0.1}, "r2SCAN": {"without_the_guest": {"stacking": "cubic", "neighbours_ang": "4 B at 1.564", "bader_charge_e": -2.27}, "neighbours_ang": "4 B at 1.662", "gap_on_a_mesh_that_misses_the_band_edges_eV": 3.68}}, {"height_ang": 2.87, "segregation_energy_eV": {"r2SCAN": 0.045}, "r2SCAN": {"without_the_guest": {"stacking": "cubic", "neighbours_ang": "4 B at 1.563", "bader_charge_e": -2.26}, "neighbours_ang": "1 B at 1.650, 3 B at 1.661", "gap_on_a_mesh_that_misses_the_band_edges_eV": 3.77}}, {"height_ang": -3.4, "segregation_energy_eV": {"r2SCAN": 0.044, "HSE06": 0.045, "PBEsol": 0.045}, "r2SCAN": {"without_the_guest": {"stacking": "cubic", "neighbours_ang": "4 B at 1.563", "bader_charge_e": -2.26}, "neighbours_ang": "4 B at 1.660", "gap_on_a_mesh_that_misses_the_band_edges_eV": 3.79}}, {"height_ang": 7.04, "segregation_energy_eV": {"r2SCAN": 0.001}, "r2SCAN": {"without_the_guest": {"stacking": "cubic", "neighbours_ang": "4 B at 1.563", "bader_charge_e": -2.26}, "neighbours_ang": "4 B at 1.659", "gap_on_a_mesh_that_misses_the_band_edges_eV": 3.8}}, {"height_ang": -7.56, "role": "the reference", "stands_at_eV": 0.04, "r2SCAN": {"without_the_guest": {"stacking": "cubic", "neighbours_ang": "4 B at 1.563", "bader_charge_e": -2.26}, "neighbours_ang": "4 B at 1.659", "gap_on_a_mesh_that_misses_the_band_edges_eV": 3.8}}], "clean_fault_r2SCAN": {"energy_mJ_per_m2": 93.8, "expansion_along_the_normal_ang": 0.019, "volume_for_each_site_ang3": 5.89}, "perfect_crystal_r2SCAN": {"space_group": "F-43m (216)", "unstrained_cell_to_which_the_indices_refer": {"a_ang": 3.61, "b_ang": 3.61, "c_ang": 3.61, "alpha": 90.0, "beta": 90.0, "gamma": 90.0}, "bulk_modulus_at_fixed_shape_and_sites_GPa": 391, "unstrained_gap_eV": 5.0}, "structures_r2SCAN": {"about": "The atoms are those nearest the guest, in Å from it, with z along the fault's normal.", "cell_ang": [[7.657, -4.421, 0.0], [0.0, 8.842, 0.0], [0.0, 0.0, 33.382]], "at_a_height_of_0.79_ang": ["B 1.347 0.778 0.567", "B -1.347 0.778 0.567", "B 0.000 -1.555 0.567", "B 0.000 0.000 -1.671", "N 1.266 2.196 0.012", "N 2.535 -0.001 0.012", "N -1.268 -2.194 0.012", "N 1.268 -2.194 0.011", "N -2.535 -0.001 0.012", "N -1.266 2.196 0.012", "N -1.267 0.732 -2.076", "N 0.000 -1.463 -2.076", "N 1.267 0.732 -2.076", "N -1.268 0.732 2.080", "N 0.000 -1.464 2.080", "N 1.268 0.732 2.080"], "at_the_reference": ["B 0.000 0.000 -1.659", "B 1.351 -0.780 0.565", "B -1.351 -0.780 0.565", "B 0.000 1.560 0.565", "N 1.267 0.731 -2.058", "N 0.000 -1.463 -2.058", "N -1.266 0.731 -2.058", "N 1.266 2.196 0.011", "N 2.535 -0.001 0.011", "N -1.269 -2.195 0.011", "N 1.269 -2.195 0.011", "N -2.535 -0.001 0.011", "N -1.266 2.196 0.011", "N -1.267 -0.732 2.078", "N 1.267 -0.732 2.078", "N 0.000 1.463 2.078"]}, "run_times": ["r²SCAN relaxation of the perfect crystal, in the DFT code (2 atoms): 6 s on 8 vCPUs (AMD EPYC).", "r²SCAN relaxation of a fault, with single points of it and of the perfect crystal, in the DFT code, 2 runs (32 to 68 atoms): 139 to 460 s each on 16 vCPUs (Intel Xeon).", "a search of a guest's sites and forms on the learned potential PET-MAD (384 atoms): 222 s on 16 vCPUs (Intel Xeon).", "r²SCAN runs of the wide cell without a guest, in the DFT code, 2 runs (384 atoms): 50 to 224 s each on 16 vCPUs (AMD EPYC, Intel Xeon).", "r²SCAN relaxation and single point of a guest at one site, in the DFT code, 6 runs (383 atoms): 358 to 857 s each on 16 vCPUs (AMD EPYC, Intel Xeon).", "HSE06 single points on r²SCAN's structures, in the DFT code (383 atoms): 8,370 s on 32 vCPUs (Intel Xeon).", "PBEsol search for the perfect crystal's volume, in the DFT code (2 atoms): 4 s on 8 vCPUs (AMD EPYC).", "PBEsol single points on r²SCAN's structures, in the DFT code, 4 runs (383 atoms): 187 to 611 s each on 16 vCPUs (AMD EPYC, AMD EPYC 9755, Intel Xeon)."]}